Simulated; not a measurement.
{"what": "One Ar atom of 25 eV hits a rearranged form of amorphous SiO₂ with OH, along the normal, as an ion from a plasma would", "aimed_at": "point 1 of an evenly scattered sequence", "series": "Other records change one of the energy, the projectile, the angle, the aim and the surface.", "method": "Born–Oppenheimer dynamics on r²SCAN forces from plane-wave PAW DFT in VASP, at a cutoff of 400 eV, with the PAW files O_GW_new, Si_GW, H_GW and Ar_GW, the Γ point, Gaussian smearing of 0.08 eV and no dipole correction. Our script moved the atoms by velocity Verlet, with a varying time step. The slab was relaxed in r²SCAN, to forces of 0.09 eV/Å, and starts at rest, with no thermal or zero-point motion. The Ar arrives as a neutral atom with 25 eV far from the surface, and stands for an ion that has been neutralised on its way in. The atoms at the slab's back are on weak springs, with friction and a mass of at least 16 daltons, so that they take up the shock as a deep solid would. Atoms over 6.8 Å to the side of the first contact have a weaker friction, which takes up what would have spread sideways, unless the projectile has touched them or they're off their sites. Spin-polarised states are tried as atoms come loose. They're also tried every 70 steps while a bond is broken. From 257 fs on, up to 32 more trials come every four steps while a recoil of B, C, N, O, S, Se, Mo or W that has been torn from its bonds has no moment, or has come back with a high spin (when a lower one is tried), and up to 20 of them every ten steps while a bond is broken and there's no spin. A torn recoil counts as loose. If a trial's state is lower, and the atom or group that gains the moment is loose, that gets the difference back as motion, having been pulled back by too high a state. Otherwise the difference is lost. Whatever comes clear of the slab is taken out of the cell, and its energy is corrected for the rest of its way by calculating it and the slab apart. The run ends 60 fs after the last atom had 1 eV or was on its way out, or at a limit of time or steps. It goes on for up to 510 fs after the hardest collision while a halogen, or a projectile heavier than He, is driven in and most of the energy is potential, since it may then rebound. If a bond has changed, an atom other than H is over 2 Å from its place, or the slab has gained or lost an atom, it's then relaxed with its back held, which is a sudden quench.", "surface": "The slab was cut from a glass that the learned potential PET-MAD-S 1.6 quenched from the melt, and that r²SCAN+rVV10 relaxed to zero stress. Its lower part is held, and the cut bonds there are capped with H or OH. That potential chose which silanols to condense, and annealed the top, and r²SCAN+rVV10 then chose among several forms. This is one patch of 1.5 nm² of one glass, whose sites differ from each other and from other patches'. It has strained small rings, and hollows about 5 Å deep. All that, and any count in its name, describes the surface as it was first made. A further search with nothing added, on learned potentials and then in DFT, found a rearranged form, which is the start here. Its energy against the first, in eV a cell, is -1.62 in r²SCAN+rVV10, -2.00 in RPBE and -1.62 in rev-vdW-DF2. Back bonds broken: 3 Si–O. New ones: 2 Si–O. A real surface needn't have this form. For this impact it was repeated sideways, to 2 times the area. The cell is Si₅₈O₁₂₀H₂₄, over 290 Å², and 11.2 Å thick. Here only 38 atoms count as its back, and the rest are free.", "known_errors": "This is one trajectory, and no yield or mean. The first collision changes smoothly with the aim and the energy, but what leaves and what damage stays can change wholly with a shift of a few tenths of an Å, as a real surface's vibrations would bring. The surface is undamaged, where one under a plasma is soon disordered. The electrons stay in their ground state, so an ion's neutralisation energy and any heating of the electrons are left out. Along the part of its path that lies no more than 1 Å outside the slab, Lindhard and Scharff's formula puts the projectile's loss to them at 1.9 eV (8% of its energy), which is only a rough guide for so slow an atom, and ignores the slab's gap, which should lessen it. The usual cells' sizes and frictions were tested with the learned potential NEP89 and a ZBL repulsion, on 780 impacts of Ar at 25 to 75 eV on 13 surfaces, against cells of about 800 to 1,500 atoms, which for the amorphous ones were wider but no deeper. The projectile's fate was the same in 97%, and the energy that it kept differed by a mean 0.4% of the impact's. Where either cell lost an atom off its top, both lost as many in about 70%. The counts of broken bonds differed by 28% of their mean. This sort of impact hasn't been checked against measurements.", "doubts": ["Some of these results are doubtful; see the notes after them."], "depths": "Depths count down from the host's top, which is the highest atom of its own elements in the slab at rest, outside any loose molecule, and are negative above that. Bonds are judged by distance.", "first_atoms_near_the_line_of_flight_in_r²SCAN": [{"atom": "O", "depth_Å": 2.18, "off_the_line_by_Å": 1.06, "bonded_to": "2 Si", "its_shortest_bond_Å": 1.61, "Bader_charge_e": -1.62}, {"atom": "Si", "depth_Å": 2.42, "off_the_line_by_Å": 1.5, "bonded_to": "4 O", "its_shortest_bond_Å": 1.61, "Bader_charge_e": 3.23}, {"atom": "O", "depth_Å": 2.13, "off_the_line_by_Å": 1.93, "bonded_to": "2 Si", "its_shortest_bond_Å": 1.61, "Bader_charge_e": -1.61}, {"atom": "O", "depth_Å": 3.97, "off_the_line_by_Å": 1.96, "bonded_to": "2 Si", "its_shortest_bond_Å": 1.6, "Bader_charge_e": -1.61}], "outcome_in_r²SCAN": "The Ar is reflected, and keeps 2.89 eV (11.6% of its energy). Nothing else leaves within 293 fs. No bond is left broken or new.", "the_trajectory_in_r²SCAN": {"fs": 293, "steps": 199, "the_projectile's_greatest_depth_Å": 3.45, "its_closest_approaches_Å": {"H": 2.22, "O": 1.8, "Si": 1.91}, "what_came_clear": [{"what": "Ar", "through": "the top", "clear_after_fs": 233, "kinetic_energy_far_away_eV": 2.89, "degrees_from_the_normal": 46, "turned_by_degrees": 134, "cost_of_the_rest_of_its_way_when_taken_out_eV": 0.03}], "greatest_kinetic_energy_of_one_of_the_slab's_atoms_eV": {"O": {"in_the_trajectory": 6.33, "from_a_head-on_collision_of_two_free_atoms": 20.42}, "Si": {"in_the_trajectory": 1.01, "from_a_head-on_collision_of_two_free_atoms": 24.24}, "H": {"in_the_trajectory": 0.35, "from_a_head-on_collision_of_two_free_atoms": 2.4}}, "where_the_energy_is_at_the_end_eV": {"the_motion_of_all_that_left": 2.89, "the_motion_of_all_that_stayed": 9.31, "potential_energy": 7.44, "taken_up_by_friction": 6.27, "lost_by_the_total's_error": -0.91}, "some_steps": {"columns": ["fs", "the projectile's depth, Å", "its kinetic energy, eV", "its nearest atom, Å", "the slab's kinetic energy, eV", "the potential energy, eV"], "rows": [[1.2, -1.18, 25.03, "O 3.35", 0.0, -0.03], [7.1, -0.53, 24.9, "O 2.91", 0.0, 0.09], [13.0, 0.12, 23.87, "O 2.33", 0.02, 1.09], [19.0, 0.74, 19.24, "O 1.88", 0.63, 5.12], [22.9, 1.08, 14.64, "O 1.80", 2.73, 7.62], [27.1, 1.4, 11.07, "Si 1.93", 6.12, 7.79], [36.0, 1.93, 9.14, "Si 2.03", 6.88, 8.98], [46.5, 2.44, 7.31, "O 1.98", 4.23, 13.51], [87.0, 3.45, 1.93, "O 2.34", 10.51, 12.61], [147.0, 2.47, 2.69, "H 2.32", 8.94, 12.38], [180.0, 1.6, 2.94, "H 2.27", 9.98, 10.21], [229.5, 0.29, 2.92, "O 3.86", 9.53, 9.18], [270.0, null, null, null, 7.71, 9.87]]}}, "the_hardest_collision": {"about": "The step with the greatest force on the projectile, before anything had left. Its potential energy counts from the slab at rest and the projectile far away, and is a single point in each method on r²SCAN's structures.", "fs": 22.9, "depth_Å": 1.08, "nearest_atom": "O", "distance_Å": 1.8, "r²SCAN_force_eV_per_Å": 18.9, "the_projectile's_kinetic_energy_eV": 14.64, "potential_energy_eV": {"r²SCAN": 7.62, "r²SCAN+rVV10": 7.48, "PBEsol": 7.13, "RPBE": 8.17}, "the_methods'_spread": "1.04 eV, which is 4% of the impact's energy"}, "starting_structure": {"about": "36 atoms at and beneath the first contact, relaxed in r²SCAN. All places are in Cartesian Å, with x and y from the aim, and z from the host's top. The line of flight crosses x = y = 0 at z = 2.28.", "cell": [[11.864, 12.041, 0.0], [-12.232, 12.041, 0.0], [0.0, 0.0, 25.2]], "r²SCAN_gap_on_these_k-points_eV": 6.46, "atoms": ["H 4.40 0.81 0.31", "H 0.47 -3.60 -0.61", "O 0.28 -2.67 -0.82", "H -3.93 -0.90 -1.03", "O -4.37 -1.75 -1.17", "O 2.32 2.37 -1.31", "O -2.56 0.96 -1.40", "Si 3.93 2.18 -1.41", "H -3.11 1.75 -1.53", "O -2.14 -3.03 -1.92", "Si -0.67 -2.36 -2.09", "O -0.19 1.92 -2.13", "O -0.75 -0.74 -2.18", "Si -3.69 -2.68 -2.30", "Si -1.30 0.75 -2.42", "Si 1.29 2.38 -2.58", "O 4.22 1.10 -2.61", "H 0.36 -4.90 -3.07", "O 1.43 3.87 -3.19", "O 0.01 -2.99 -3.46", "O 1.79 1.22 -3.61", "O -3.62 -1.89 -3.74", "Si 3.33 0.83 -3.96", "O -1.77 0.85 -3.97", "O -3.52 2.75 -4.39", "O 3.51 -0.72 -4.40", "O 3.27 -3.34 -4.77", "Si -2.22 2.00 -5.00", "Si -2.86 -2.48 -5.04", "Si -0.02 -2.60 -5.06", "O 3.76 1.85 -5.15", "O -1.01 3.06 -5.17", "O -1.41 -1.78 -5.31", "Si 2.90 -1.88 -5.37", "O 1.28 -1.70 -5.39", "O -2.68 1.39 -6.42"]}, "notes_on_the_results": {"doubts": ["The total energy rose by up to 0.91 eV (4% of the impact's energy)."]}, "run_times": ["r²SCAN relaxation in VASP, 2 runs (202 atoms): 3,712 to 4,405 s each on 32 vCPUs (AMD EPYC).", "single points of a free atom or molecule in VASP, in several spin states (r²SCAN) (1 atoms): 32 s on 16 vCPUs (AMD EPYC).", "a leg of a r²SCAN trajectory in VASP, 4 runs (203 atoms): 2,821 to 7,400 s each on 32 vCPUs (AMD EPYC).", "single points in VASP (r²SCAN, r²SCAN+rVV10, PBEsol, RPBE), 2 runs (202 to 203 atoms): 596 to 774 s each on 32 vCPUs (AMD EPYC, Intel Xeon).", "single points of a free atom or molecule in VASP, in several spin states (r²SCAN, r²SCAN+rVV10, PBEsol, RPBE) (1 atoms): 54 s on 16 vCPUs (AMD EPYC).", "r²SCAN single point in VASP, with Bader's charges by critic2 (202 atoms): 503 s on 32 vCPUs (Intel Xeon)."]}